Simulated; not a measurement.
{"title": "Diffusion of He through Ni₂Al₃, as an interstitial", "series": ["He in intermetallic compounds, between the sites", "Light impurities in Ni₂Al₃, between the sites"], "method": "Plane-wave PAW DFT in VASP 6.6.1, in a neutral periodic cell of the ideal crystal, of fixed size, with no spin–orbit coupling. The supercells have no spin, though PBEsol tested the guest's main structures for a moment. The learned potentials PET-MAD-S 1.6 and PET-OMAD-S 1.0 proposed structures and shaped the optimiser's steps, and give none of the values. r²SCAN relaxed them with quicker settings: a coarse 2×2×2 k-mesh, a smearing of 0.2 eV, a cutoff of 400 eV, and softer PAW datasets, some with fewer semicore shells. Those also gave the guest's force constants, by central differences with the host held still. Its final energies are single points at 500 eV, with the recommended or harder datasets, on a 5×5×5 mesh in the coarse mesh's density (Harris's energy), extrapolated from a smearing of 0.1 eV to none. For those each structure was given any symmetry that it had within 0.1 Å, and stretched to those datasets' lattice, which was relaxed at 800 eV. r²SCAN+rVV10, PBEsol and RPBE gave single points at those structures on the coarse mesh, stretched to each one's own lattice (for r²SCAN+rVV10 only to first order, by the pressure), and take r²SCAN's correction for the mesh and its force constants. Each relaxed its own gases and elements.", "search": "Between them the potentials found 44 forms and tried 132 paths. r²SCAN's runs on those that could matter numbered 37 for single points, 1 for relaxations and 4 for searches for saddles. Each new saddle that converged was followed down to its ends. Twenty random cases were searched again, harder and from another seed but with the same potentials. They gave no path that was over 0.02 eV (1%) lower. The guest may push out a host atom that stays near, but the crystal has no other defect. In a real film, grain boundaries are often much faster than the lattice.", "definitions": "A migration barrier is the highest saddle of the lowest path found on which the guest can travel without end in those directions, over its lowest form. Directions are on the conventional cell's three axes. The diffusivity is a lone interstitial's, from harmonic transition-state theory for each hop found, summed over the crystal's network of them. It counts only the guest's own vibrations, and leaves out the host's, tunnelling, recrossing, expansion, melting and changes of phase. The theory fails where a barrier is under a few kT, and an error of 0.1 eV is 0.75 decades at 400 °C. The activation energy and D₀ are those of the tangent to ln D against 1/kT. The permeability is the interstitials' steady flux times a film's thickness, with 1 bar of each named gas on one side and no guest on the other. It assumes a dilute solution, surfaces in equilibrium with the gases, and that no compound of the guest forms, so under a reactive gas it's only a coefficient, to be scaled down to the guest's real activity. A relaxation volume is the defect's swelling of the crystal at a fixed shape: the rise in the cell's pressure times its volume, over the bulk modulus for an even scaling of the perfect crystal. A free crystal's can differ much where the crystal is anisotropic or its atoms shift under pressure, and a small one even in sign. The strain energy is roughly what the even swelling would release, and hasn't been taken off.", "known_errors": "We found no sound measurement for this sort of guest and host, so these values are unchecked. In tests, a still finer mesh moved barriers by up to 0.04 eV (3%) in eight cases, harder datasets at 600 eV by up to 0.01 eV (1%) in six, and a self-consistent density by as much in five. The fine mesh's own correction can be 0.2 eV (about 10%), so the path that the coarse one chose may not be quite the lowest. The cell's size wasn't tested. Relaxation volumes come from the coarse mesh, and were up to 12% off for five interstitials, and probably about 20% for copper's vacancy, though one doubtful test gave 50%. A hop that seemed to lie well under the highest had only one single point, which can miss its top.", "host": {"name": "Ni₂Al₃", "structure": "Ni₂Al₃ type", "space_group": "P-3m1 (164)", "r²SCAN lattice constants, Å": [4.002, 4.001, 4.866], "r²SCAN bulk modulus, under a uniform stretch with no relaxation, GPa": 145, "supercell": "90 sites, about 12 Å or more from their images", "formation energy, eV per atom": {"r²SCAN": -0.65, "r²SCAN+rVV10": -0.64, "PBEsol": -0.62, "RPBE": -0.6}, "r²SCAN mean Bader charges, e": {"Ni": -2.64, "Al": 1.76}}, "traps": "In r²SCAN, the Al vacancy binds this guest by 0.13 eV. Such traps lower the effective diffusivity, but not the steady permeation by interstitials.", "values": {"migration barrier within the (0 0 1) plane, eV": {"static": {"r²SCAN": 2.41, "r²SCAN+rVV10": 2.45, "PBEsol": 2.39, "RPBE": 2.25}, "with zero-point energies": {"r²SCAN": 2.36, "r²SCAN+rVV10": 2.4, "PBEsol": 2.35, "RPBE": 2.21}}, "migration barrier in all three dimensions, eV": {"static": {"r²SCAN": 3.95, "r²SCAN+rVV10": 3.99, "PBEsol": 3.82, "RPBE": 3.81}, "with zero-point energies": {"r²SCAN": 3.93, "r²SCAN+rVV10": 3.96, "PBEsol": 3.8, "RPBE": 3.78}}, "agreement": "r²SCAN, r²SCAN+rVV10, PBEsol and RPBE put the lowest static barrier from 2.25 to 2.45 eV, a spread of 8% of r²SCAN's value.", "diffusivity in the fastest direction": {"direction, in r²SCAN at 400 °C": "within the (0 0 1) plane", "log₁₀ D, with D in m²/s": {"100 °C": {"r²SCAN": -37.3, "r²SCAN+rVV10": -37.9, "PBEsol": -37.1, "RPBE": -35.2}, "400 °C": {"r²SCAN": -22.9, "r²SCAN+rVV10": -23.2, "PBEsol": -22.8, "RPBE": -21.8}, "800 °C": {"r²SCAN": -16.2, "r²SCAN+rVV10": -16.4, "PBEsol": -16.2, "RPBE": -15.5}}, "activation energy at 400 °C, eV": {"r²SCAN": 2.4, "r²SCAN+rVV10": 2.44, "PBEsol": 2.38, "RPBE": 2.24}, "log₁₀ D₀ at 400 °C, with D₀ in m²/s": {"r²SCAN": -5.0, "r²SCAN+rVV10": -5.0, "PBEsol": -5.0, "RPBE": -5.0}}, "diffusivity in the slowest direction": {"direction, in r²SCAN at 400 °C": "along [0 0 1]", "log₁₀ D, with D in m²/s": {"100 °C": {"r²SCAN": -58.1, "r²SCAN+rVV10": -58.6, "PBEsol": -56.3, "RPBE": -56.1}, "400 °C": {"r²SCAN": -34.3, "r²SCAN+rVV10": -34.6, "PBEsol": -33.3, "RPBE": -33.2}, "800 °C": {"r²SCAN": -23.3, "r²SCAN+rVV10": -23.4, "PBEsol": -22.7, "RPBE": -22.6}}, "activation energy at 400 °C, eV": {"r²SCAN": 3.95, "r²SCAN+rVV10": 3.99, "PBEsol": 3.82, "RPBE": 3.8}, "log₁₀ D₀ at 400 °C, with D₀ in m²/s": {"r²SCAN": -4.7, "r²SCAN+rVV10": -4.7, "PBEsol": -4.7, "RPBE": -4.7}}, "log₁₀ of the permeability in the fastest direction, in atoms m⁻¹ s⁻¹": {"under He": {"100 °C": {"r²SCAN": -39.2, "r²SCAN+rVV10": -39.3, "PBEsol": -36.1, "RPBE": -36.7}, "400 °C": {"r²SCAN": -14.2, "r²SCAN+rVV10": -14.2, "PBEsol": -12.5, "RPBE": -12.8}, "800 °C": {"r²SCAN": -2.6, "r²SCAN+rVV10": -2.6, "PBEsol": -1.5, "RPBE": -1.7}}}}, "the lowest form, in r²SCAN": {"form": "The guest lies 2.42 Å from the nearest site, which is one of Al.", "guest's nearest atoms' distances, Å": {"Al": [2.47, 2.47, 2.47, 2.47, 2.47, 2.47, 2.51, 2.51], "Ni": [2.89, 2.89, 2.89, 2.89, 2.89, 2.89]}, "guest's Bader charge, e": -0.14, "guest's Bader volume, Å³": 5.1, "quanta of the guest's vibrations, meV": [58, 67, 67], "relaxation volume, Å³": 3.8, "strain energy of the fixed cell, eV": 0.01, "atoms around the guest (x y z from it, Å)": "Al 2.04 1.18 -0.72; Al -2.04 1.18 -0.72; Al 0.00 2.36 0.72; Al 0.00 -2.36 -0.72; Al 2.04 -1.18 0.72; Al -2.04 -1.18 0.72; Al 0.00 0.00 -2.51; Al 0.00 0.00 2.51; Ni 0.00 2.32 -1.72; Ni 2.01 1.16 1.72; Ni -2.01 1.16 1.72; Ni 2.01 -1.16 -1.72; Ni -2.01 -1.16 -1.72; Ni 0.00 -2.32 1.72"}, "the highest saddle for travel within the (0 0 1) plane, in r²SCAN": {"on a hop in which": "the guest moves 4.0 Å", "form": "The guest lies 1.14 Å from the nearest site, which is one of Al. Site with no atom of its own within 0.7 Å: Al (1.1 Å from the guest). An atom of Al (1.8 Å from the guest) lies off the sites, or shares one.", "guest's nearest atoms' distances, Å": {"Al": [1.82, 2.01], "Ni": [2.08, 2.35]}, "guest's Bader charge, e": -0.16, "guest's Bader volume, Å³": 5.4, "quanta of the guest's vibrations across the path, meV": [41, 68], "relaxation volume, Å³": 9.5, "strain energy of the fixed cell, eV": 0.03, "atoms around the guest (x y z from it, Å)": "Al -1.54 -0.89 -0.39; Al 1.49 0.86 1.03; Ni 1.24 0.71 -1.51; Ni -1.01 -0.58 2.05; Al 1.08 -1.67 -2.16; Al -0.90 1.77 -2.16; Ni -0.92 -0.53 -2.82; Al 3.14 -0.56 -0.47; Al 1.09 3.00 -0.47; Al -2.99 0.70 1.04; Al -0.89 -2.93 1.04; Al 1.08 -1.67 2.67; Al -0.91 1.77 2.67; Ni -2.94 0.63 -1.45; Ni -0.93 -2.86 -1.45"}, "the highest saddle for travel in all three dimensions, in r²SCAN": {"on a hop in which": "the guest moves 4.87 Å", "form": "The guest lies 1.4 Å from the nearest site, which is one of Ni.", "guest's nearest atoms' distances, Å": {"Ni": [1.68, 1.68], "Al": [1.9]}, "guest's Bader charge, e": -0.23, "guest's Bader volume, Å³": 4.0, "quanta of the guest's vibrations across the path, meV": [56, 81], "relaxation volume, Å³": 11.6, "strain energy of the fixed cell, eV": 0.05, "atoms around the guest (x y z from it, Å)": "Ni 0.41 1.41 -0.81; Ni 0.41 -1.41 0.81; Al -1.90 0.00 0.00; Al 0.38 1.33 1.81; Al 0.38 -1.33 -1.81; Al 2.40 0.00 0.00; Ni -1.63 2.28 0.71; Ni -1.63 -2.28 -0.71; Al -1.68 2.32 -1.72; Al -1.68 -2.32 1.72; Ni 2.33 2.30 0.72; Ni 2.33 -2.30 -0.72; Al 0.35 1.13 -3.16; Al 0.35 -1.13 3.16"}, "path": {"about": "These hops can be repeated without end, with any steps between forms that differ by under 0.35 Å, which are taken to have no barrier and aren't listed. Energies here are r²SCAN's with the quicker settings, which can be 0.1 eV or more off, over form A, which is the lowest. A form with no energy wasn't fully relaxed in DFT, and its shape may be a learned potential's.", "forms": {"A": {"energy, eV": 0.0, "form": "The guest lies 2.42 Å from the nearest site, which is one of Al.", "guest's nearest atoms' distances, Å": {"Al": [2.47, 2.47, 2.47, 2.47, 2.47, 2.47, 2.51, 2.51], "Ni": [2.89, 2.89, 2.89, 2.89, 2.89, 2.89]}}}, "hops": [{"from": "A", "to": "A", "in which": "the guest moves 4.0 Å", "top, eV": 2.39}]}, "run_times": ["a perfect crystal, relaxed in r²SCAN in VASP, 4 runs (1 to 5 atoms): 50 to 690 s each on 32 vCPUs (AMD EPYC).", "a perfect crystal, relaxed in PBEsol in VASP, 3 runs (1 to 5 atoms): 27 to 239 s each on 32 vCPUs (AMD EPYC, Intel Xeon).", "a perfect crystal, relaxed in RPBE in VASP, 3 runs (1 to 5 atoms): 27 to 380 s each on 32 vCPUs (AMD EPYC).", "a perfect crystal, relaxed in r²SCAN+rVV10 in VASP, 3 runs (1 to 5 atoms): 52 to 560 s each on 32 vCPUs (AMD EPYC, Intel Xeon).", "a reference gas, relaxed in r²SCAN in VASP, with its vibrations (1 atoms): 48 s on 16 vCPUs (AMD EPYC).", "a reference gas, relaxed in PBEsol in VASP, with its vibrations (1 atoms): 33 s on 16 vCPUs (AMD EPYC).", "a reference gas, relaxed in RPBE in VASP, with its vibrations (1 atoms): 43 s on 16 vCPUs (AMD EPYC).", "a reference gas, relaxed in r²SCAN+rVV10 in VASP, with its vibrations (1 atoms): 65 s on 16 vCPUs (AMD EPYC).", "single points in r²SCAN and r²SCAN+rVV10 in VASP, with Bader charges by critic2, and r²SCAN's levels on the fine mesh, 4 runs (90 to 91 atoms): 1,713 to 2,497 s each on 32 vCPUs (AMD EPYC, Intel Xeon).", "a PBEsol single point in VASP, on the coarse mesh, 4 runs (90 to 91 atoms): 292 to 518 s each on 16 vCPUs (AMD EPYC, Intel Xeon).", "a RPBE single point in VASP, on the coarse mesh, 4 runs (90 to 91 atoms): 296 to 554 s each on 16 vCPUs (AMD EPYC, Intel Xeon).", "a search for forms and paths with the learned potential PET-MAD-S 1.6, which only proposes structures (91 atoms): 1,468 s on 8 vCPUs (Intel Xeon).", "a search for forms and paths with the learned potential PET-OMAD-S 1.0, which only proposes structures (91 atoms): 663 s on 8 vCPUs (Intel Xeon).", "the choice of the next runs, with any further paths from the learned potential PET-MAD-S 1.6, 7 runs: 1 to 4 s each on 4 vCPUs (AMD EPYC, Intel Xeon).", "a r²SCAN single point in VASP, to screen a proposed structure, 37 runs (91 atoms): 304 to 1,997 s each on 16 vCPUs (AMD EPYC, Intel Xeon).", "a r²SCAN relaxation in VASP, with the guest's force constants (91 atoms): 1,210 s on 32 vCPUs (AMD EPYC).", "a r²SCAN search for a saddle in VASP, with the guest's force constants and a descent to its ends, 4 runs (91 atoms): 2,073 to 3,984 s each on 32 vCPUs (AMD EPYC, Intel Xeon).", "PBEsol single points in VASP, with and without spin, 2 runs (91 atoms): 919 to 1,217 s each on 16 vCPUs (Intel Xeon)."]}